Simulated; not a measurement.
{"material": "P6₃/mmc Nb₂GaC(0001) on Pnma YScO₃(110)", "family": "metals on semiconductors and insulators", "design": {"substrate": "YScO3", "film": "Nb2GaC", "fit": 1}, "method": "One abrupt interface between two stoichiometric slabs in vacuum, at 0 K, with the film strained to the substrate. Indices are on the axes of each space group's standard setting. Each crystal was relaxed beforehand in r²SCAN+rVV10 in VASP. The learned potential PET-MAD ranked its faces and endings, and with D3 chose the arrangement, and but for magnetic metals and some other magnets set the film's thinning and inner displacements and each slab's far face, which DFT holds as they are. r²SCAN+rVV10 in our DFT code (PAW, 480 eV, dipole correction) relaxed up to 6 Å on each side of the interface, and the same atoms of each slab alone, for up to three pairs of endings. The values are those of the pair with the highest work of separation less the cost of its two cuts, which is the potential's less what the bare slabs gain in DFT. Band edges are those of the unstrained bulk crystals in HSE06, plus any spin–orbit shift from r²SCAN in VASP, lined up by the atoms' potentials in each slab's middle, and followed to the interface along any field there.", "check_against_measurements": {"summary": "The barriers were compared with published measurements on 249 pairs, whatever face was measured and with a pair's two barriers related by its measured gap, and were 0.45 eV off for electrons and 0.53 for holes (root mean square), with the largest misses on wide gaps. Their differences between two substrates under one metal beat predicting none, though for electrons only narrowly without the gaps of over 5 eV, but those between two metals on one substrate didn't: they were 0.44 eV off against 0.38, though 70% of those measured at 0.2 eV or more had the right sign. The works were compared with those of 62 pairs, mostly from liquid drops on ceramics or glass and then raised by 28% (the median by which the solid metals' calculated surface energies exceed their liquids' measured surface tensions), and were 0.76 J/m² too high on average, most of all on nitrides, SiC and diamond, and their differences were worse than predicting none (1.04 against 0.54 J/m²). The dipole is unchecked. Where two metals' barriers were calculated to differ by 0.65 eV or more, the measured difference was typically a third of that, so a ranking of metals is the calculation's, and may not hold in real contacts. The 25 electron barriers that were calculated at 0.6 eV or less, with 1.5 eV or more for holes, were 0.5 eV too low on average. About a fifth of the library was added after this comparison: most of its magnets, ordered alloys and semimetals, every crystal of over 24 atoms, and those with Pr, Nd or a noble gas. Eleven electron barriers with those metals, seven of them Cr's, were then 0.77 eV off, or 0.43 without Cr on BN, which was 2.2 eV too low. Three more were stopped unfinished.", "properties": {"electron barrier": {"bar": "missed, with an error in a change of substrate of 0.63 eV, against a bar of 0.40 and 1.31 for predicting no change", "least_change_taken_as_resolved": "0.65 eV"}, "hole barrier": {"bar": "missed, with an error in a change of substrate of 0.80 eV, against a bar of 0.40 and 1.71 for predicting no change", "least_change_taken_as_resolved": "0.8 eV"}}, "failed": {"a barrier's change between two metals on one substrate": "an error of 0.44 eV, against a bar of 0.40 and 0.38 for predicting no change", "work of separation": "an error in a change of 1.04 J/m², against a bar of 0.45 and 0.54 for predicting no change"}}, "known_limit": "Against measurements of liquid metals on crystals with a gap, this method's works of separation did worse than predicting no change. They are those of ideal, clean faces, and can be many times the measured ones, above all on diamond, SiC and nitrides.", "warnings": ["Nothing tests how far the two crystals would react in time, or whether this interface could be grown. Other faces, endings or oxygen contents can give very different values."], "caution": "Some of these results are doubtful; see the notes after them.", "substrate": {"formula": "YScO3", "space_group": "Pnma", "lattice_lengths_A": [5.715, 7.888, 5.417], "face": "(110)", "cells_in_the_ending": 1, "outer_planes_before_relaxing": "O₂, YO at 0.7 Å, Sc₂ at 1.4 Å, YO at 2.1 Å (the cut goes through a plane of YO₃, and leaves it partly filled, with O₂)", "on_the_relaxed_bare_face": "each element's outermost atom lies at a depth of 0.0 Å for O, 0.5 Å for Y and 1.2 Å for Sc", "hse06_gap_eV": 6.3, "r2scan_rvv10_gap_without_spin_orbit_coupling_eV": 5.03, "spin_orbit_coupling_included": true, "bare_ionisation_energy_eV": 7.58, "bare_electron_affinity_eV": 1.27}, "film": {"formula": "Nb2GaC", "space_group": "P6_3/mmc", "lattice_lengths_A": [3.126, 3.126, 13.54], "face": "(0001)", "cells_in_the_ending": 1, "outer_planes_before_relaxing": "Nb, C at 1.2 Å, Nb at 2.5 Å", "on_the_relaxed_bare_face": "each element's outermost atom lies at a depth of 0.0 Å for Nb, 1.1 Å for C and 4.5 Å for Ga", "note": "The lattice lengths are the unstrained crystal's, and the bare levels the strained film's.", "bare_work_function_eV": 4.71}, "fit": "6 cells of Nb₂GaC(0001) on 1 of YScO₃(110), with [1-100] along [001], in 52.8 Å² and 128 atoms; the film is strained by +3.9% and +0.0% in the plane and −1.9% along its normal", "values": {"electron_barrier_eV": 1.79, "hole_barrier_eV": 4.51, "work_of_separation_J_per_m2": 2.16, "shortest_distance_across_A": 2.14, "interface_dipole_eV": 1.64}, "standard_errors": {}, "definitions": {"electron_barrier_eV": "The substrate's conduction edge less the Fermi level.", "hole_barrier_eV": "The Fermi level less the substrate's valence edge.", "work_of_separation_J_per_m2": "The energy to part the interface into two relaxed slabs, with the film still strained.", "shortest_distance_across_A": "The shortest distance between an atom of the substrate and one of the film.", "interface_dipole_eV": "How far joining raises the film's levels against the substrate's, from where a common vacuum level puts them."}, "search": ["the learned potential PET-MAD, with D3's dispersion, relaxed 64 placings of 4 pairs of endings, and has a work of separation of 2.44 J/m² for this one", "YScO₃ ends, before relaxing and in one cell of its face, in O₂, YO at 0.7 Å, Sc₂ at 1.4 Å, YO at 2.1 Å (the cut goes through a plane of YO₃, and leaves it partly filled, with O₂)", "Nb₂GaC ends, before relaxing and in one cell of its face, in Nb, C at 1.2 Å, Nb at 2.5 Å"], "other_endings": ["in the same DFT with YScO₃ ending in Y, O₂ at 0.5 Å, O at 0.9 Å, Sc₂ at 1.5 Å (the cut goes through a plane of YO₃, and leaves it partly filled, with O₂), which ranks 0.15 J/m² behind: electron barrier 2.34 eV, hole barrier 3.97 eV, dipole +2.83 eV and work of separation 1.91 J/m², with a bare ionisation energy of 5.85 eV for YScO₃ and Nb–O nearest across (its joined cell's furthest atom, of Y, moved 1.04 Å)", "in the same DFT with YScO₃ ending in Y, O₂ at 0.5 Å, O at 0.9 Å, Sc₂ at 1.5 Å (the cut goes through a plane of YO₃, and leaves it partly filled, with O₂) and Nb₂GaC ending in Ga, Nb at 2.2 Å, which ranks 0.22 J/m² behind: electron barrier 2.88 eV, hole barrier 3.42 eV, dipole +1.85 eV and work of separation 1.89 J/m², with a bare ionisation energy of 5.85 eV for YScO₃, a bare work function of 4.28 eV for Nb₂GaC and Ga–O nearest across (its joined cell's furthest atom, of Ga, moved 1.30 Å; less sure, for a rearranged joined cell)"], "bonding": "shortest distance across 2.14 Å (Nb–O, the film's atom first); contacts within 1.17 times their covalent radii and 0.7 Å of both atoms' shortest: Nb–O 13.3 per nm² at 2.14–2.46 Å, Nb–Y 3.8 per nm² at 2.92–2.99 Å, Nb–Sc 1.9 per nm² at 3.17 Å", "structure": {"cell_A": [[5.417, 0.0, 0.0], [0.0, 9.741, 0.0], [0.0, 0.0, 44.8]], "symbols": "O O Y O Sc Sc O Y O O O O Y O Sc Sc O Y O O O O Y O Sc Sc O Y O O O O Y O Sc Sc O Y O O O O Y O Sc Sc O Y O O O O Y O Sc Sc O Y O O O O Y O Sc Sc O Y O O O O Y O Sc Sc O Y O O Ga Nb C Nb Ga Nb C Nb Ga Nb C Nb Ga Nb C Nb Ga Nb C Nb Ga Nb C Nb Ga Nb C Nb Ga Nb C Nb Ga Nb C Nb Ga Nb C Nb Ga Nb C Nb Ga Nb C Nb", "substrate_atoms": 80, "positions_from_the_learned_potential_A": [[0.7, 5.64, 6.76], [3.44, 7.28, 7.29], [2.66, 5.24, 7.32], [3.9, 3.23, 7.47], [2.57, 2.07, 8.28], [5.25, 6.8, 8.0], [1.34, 0.5, 8.5], [2.68, 8.5, 8.99], [1.79, 3.79, 8.97], [4.27, 5.47, 9.24], [1.55, 6.61, 9.34], [4.78, 8.32, 9.5], [5.09, 3.46, 9.4], [3.81, 1.44, 9.71], [0.12, 0.33, 10.26], [2.6, 5.18, 10.44], [1.7, 8.98, 11.0], [0.08, 7.03, 11.23], [0.75, 2.13, 11.15], [3.72, 3.71, 11.44], [1.01, 5.01, 11.67], [3.38, 6.6, 11.78], [2.85, 1.66, 11.81], [4.4, 9.49, 12.06], [2.71, 8.38, 12.67], [0.0, 3.51, 12.67], [1.03, 7.31, 13.25], [2.61, 5.32, 13.54], [2.01, 0.43, 13.57], [4.39, 2.05, 13.78], [1.68, 3.3, 13.88], [4.71, 4.92, 14.09], [5.31, 0.02, 14.12], [3.73, 7.78, 14.41], [0.0, 6.71, 14.99], [2.71, 1.84, 14.99], [1.68, 5.63, 15.57], [0.1, 3.65, 15.85], [0.7, 8.49, 15.88], [3.73, 0.37, 16.1], [1.03, 1.62, 16.19], [3.41, 3.24, 16.41], [2.81, 8.09, 16.44], [4.39, 6.11, 16.72], [2.71, 5.03, 17.3], [0.0, 0.16, 17.3], [1.03, 3.95, 17.88], [2.61, 1.97, 18.16], [2.01, 6.82, 18.19], [4.39, 8.44, 18.41], [1.68, 9.68, 18.5], [4.71, 1.56, 18.72], [5.31, 6.41, 18.75], [3.73, 4.43, 19.03], [0.0, 3.35, 19.61], [2.71, 8.22, 19.61], [1.68, 2.28, 20.25], [0.12, 0.33, 20.48], [0.7, 5.15, 20.5], [3.72, 6.73, 20.71], [1.03, 8.02, 20.86], [3.42, 9.64, 21.07], [2.81, 4.69, 21.05], [4.4, 2.83, 21.39], [2.76, 1.68, 21.98], [5.39, 6.52, 21.8], [1.1, 0.6, 22.59], [2.51, 8.35, 22.76], [2.0, 3.45, 22.89], [4.37, 5.1, 23.12], [1.67, 6.27, 23.09], [4.63, 7.99, 23.24], [5.32, 3.05, 23.51], [3.95, 1.26, 23.65], [5.32, 9.69, 24.16], [2.64, 4.79, 24.28], [1.53, 8.56, 24.77], [0.07, 6.58, 24.69], [0.83, 4.47, 25.45], [3.49, 6.06, 25.73], [0.7, 1.06, 38.04], [1.59, 2.68, 35.97], [2.49, 1.06, 34.77], [0.67, 1.06, 33.57], [1.54, 2.68, 31.45], [0.69, 1.07, 29.28], [2.45, 1.05, 28.0], [1.59, 2.72, 26.85], [0.7, 4.3, 38.04], [1.59, 5.93, 35.97], [2.49, 4.3, 34.77], [0.67, 4.3, 33.57], [1.54, 5.93, 31.45], [0.67, 4.27, 29.3], [2.53, 4.23, 28.13], [1.69, 5.94, 27.12], [3.4, 2.68, 38.04], [4.29, 4.3, 35.97], [5.19, 2.68, 34.77], [3.38, 2.68, 33.57], [4.25, 4.3, 31.45], [3.39, 2.65, 29.27], [5.22, 2.63, 28.08], [4.37, 4.29, 26.91], [0.7, 7.55, 38.04], [1.59, 9.17, 35.97], [2.49, 7.55, 34.77], [0.67, 7.55, 33.57], [1.54, 9.17, 31.45], [0.66, 7.59, 29.35], [2.44, 7.62, 28.2], [1.5, 9.12, 26.77], [3.4, 5.93, 38.04], [4.29, 7.55, 35.97], [5.19, 5.93, 34.77], [3.38, 5.93, 33.57], [4.25, 7.55, 31.45], [3.39, 5.88, 29.35], [5.21, 5.93, 28.21], [4.27, 7.59, 27.13], [3.4, 9.17, 38.04], [4.29, 1.06, 35.97], [5.19, 9.17, 34.77], [3.38, 9.17, 33.57], [4.25, 1.06, 31.45], [3.35, 9.24, 29.29], [5.2, 9.26, 28.13], [4.3, 1.08, 26.88]], "relaxed_positions_A": [[0.7, 5.64, 6.76], [3.44, 7.28, 7.29], [2.66, 5.24, 7.32], [3.9, 3.23, 7.47], [2.57, 2.07, 8.28], [5.25, 6.8, 8.0], [1.34, 0.5, 8.5], [2.68, 8.5, 8.99], [1.79, 3.79, 8.97], [4.27, 5.47, 9.24], [1.55, 6.61, 9.34], [4.78, 8.32, 9.5], [5.09, 3.46, 9.4], [3.81, 1.44, 9.71], [0.12, 0.33, 10.26], [2.6, 5.18, 10.44], [1.7, 8.98, 11.0], [0.08, 7.03, 11.23], [0.75, 2.13, 11.15], [3.72, 3.71, 11.44], [1.01, 5.01, 11.67], [3.38, 6.6, 11.78], [2.85, 1.66, 11.81], [4.4, 9.49, 12.06], [2.71, 8.38, 12.67], [0.0, 3.51, 12.67], [1.03, 7.31, 13.25], [2.61, 5.32, 13.54], [2.01, 0.43, 13.57], [4.39, 2.05, 13.78], [1.68, 3.3, 13.88], [4.71, 4.92, 14.09], [5.31, 0.02, 14.12], [3.73, 7.78, 14.41], [0.0, 6.71, 14.99], [2.71, 1.84, 14.99], [1.68, 5.63, 15.57], [0.1, 3.65, 15.85], [0.7, 8.49, 15.88], [3.73, 0.37, 16.1], [1.03, 1.62, 16.19], [3.41, 3.24, 16.41], [2.81, 8.09, 16.44], [4.39, 6.11, 16.72], [2.71, 5.03, 17.3], [0.0, 0.16, 17.3], [1.03, 3.95, 17.88], [2.61, 1.97, 18.16], [2.01, 6.82, 18.19], [4.39, 8.44, 18.41], [1.68, 9.68, 18.5], [4.71, 1.56, 18.72], [5.31, 6.41, 18.75], [3.73, 4.43, 19.03], [0.0, 3.35, 19.61], [2.71, 8.22, 19.61], [1.69, 2.29, 20.22], [0.12, 0.32, 20.5], [0.71, 5.14, 20.49], [3.73, 6.72, 20.67], [1.02, 8.01, 20.82], [3.41, 9.63, 21.03], [2.8, 4.69, 21.08], [4.4, 2.83, 21.36], [2.77, 1.67, 22.0], [5.39, 6.52, 21.81], [1.11, 0.57, 22.56], [2.53, 8.36, 22.79], [2.0, 3.43, 22.88], [4.37, 5.08, 23.1], [1.7, 6.25, 23.05], [4.65, 7.99, 23.2], [5.31, 3.05, 23.49], [3.97, 1.23, 23.59], [5.36, 9.68, 24.17], [2.64, 4.79, 24.29], [1.55, 8.53, 24.76], [0.08, 6.59, 24.68], [0.85, 4.52, 25.47], [3.47, 6.07, 25.7], [0.7, 1.08, 38.08], [1.59, 2.71, 36.0], [2.49, 1.08, 34.8], [0.68, 1.09, 33.61], [1.55, 2.71, 31.48], [0.68, 1.09, 29.28], [2.44, 1.07, 28.03], [1.58, 2.76, 26.93], [0.7, 4.33, 38.08], [1.59, 5.96, 36.0], [2.49, 4.33, 34.8], [0.68, 4.33, 33.61], [1.55, 5.96, 31.48], [0.67, 4.3, 29.35], [2.52, 4.27, 28.18], [1.66, 5.94, 27.14], [3.41, 2.71, 38.08], [4.3, 4.33, 36.0], [5.2, 2.71, 34.8], [3.39, 2.71, 33.61], [4.26, 4.33, 31.48], [3.4, 2.69, 29.29], [5.21, 2.67, 28.09], [4.34, 4.36, 26.98], [0.7, 7.58, 38.08], [1.59, 9.2, 36.0], [2.49, 7.58, 34.8], [0.68, 7.58, 33.61], [1.55, 9.2, 31.48], [0.66, 7.62, 29.37], [2.43, 7.63, 28.21], [1.53, 9.11, 26.82], [3.41, 5.96, 38.08], [4.3, 7.58, 36.0], [5.2, 5.96, 34.8], [3.39, 5.96, 33.61], [4.26, 7.58, 31.48], [3.39, 5.93, 29.39], [5.2, 5.97, 28.22], [4.25, 7.6, 27.13], [3.41, 9.2, 38.08], [4.3, 1.08, 36.0], [5.2, 9.2, 34.8], [3.39, 9.2, 33.61], [4.26, 1.08, 31.48], [3.35, 9.25, 29.32], [5.2, 9.26, 28.14], [4.28, 1.07, 26.93]], "largest_force_eV_per_A": 0.025}, "notes_on_the_results": {"warnings": ["YScO₃'s bare levels, and so the dipole, are those of its partly filled plane, and may be far from a real surface's. So may the line-up, where the crystals hardly bond."]}, "run_times": ["structure search with the learned potential PET-MAD and D3 (128 atoms): 461 s on 16 vCPUs (AMD EPYC).", "r²SCAN+rVV10 potentials and edges of a bulk crystal in our DFT code (20 atoms): 13 s on 16 vCPUs (AMD EPYC).", "HSE06 band edges of a bulk crystal in our DFT code (20 atoms): 14 s on 60 vCPUs (AMD EPYC).", "r²SCAN+rVV10 relaxation of a slab in our DFT code, 7 runs (48 to 128 atoms): 40 to 1,378 s each on 16 vCPUs (Intel Xeon).", "r²SCAN+rVV10 single point of a slab in our DFT code, 7 runs (48 to 128 atoms): 31 to 737 s each on 16 vCPUs (Intel Xeon)."]}